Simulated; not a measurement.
{"formula": "Y2Ni4GaSn3", "space_group": "P-4m2", "property": "Bader charges", "method": {"name": "r²SCAN, with Bader's analysis of the density", "program": "our DFT code", "known_error": "In our tests on over 100 crystals, our DFT code's and VASP's mean charges of an element differed by 0.01 e in the median, and by about 0.3 e at most, in perchlorates, where our DFT code's match a calculation with all the electrons."}, "notes": ["Sites are numbered by element in the order of the structure's list, and are given only where an element's atoms differ by 0.05 e or more.", "A Bader charge is not an oxidation state: in a salt it's usually smaller, and in an alloy it also counts how the atoms share the space.", "Our own script averages the atoms' charges, and gives any maximum of the density on a bond between two like atoms of a non-metal or metalloid to those atoms.", "Electrons between the atoms, as in an electride, count as an atom's unless the density has a maximum there.", "The values leave out spin–orbit coupling."], "structure": {"cell": {"a": 4.233, "c": 10.212}, "sites": [["Y", "2g", 0, 0.5, 0.2523], ["Ni", "1a", 0, 0, 0], ["Ni", "1b", 0.5, 0.5, 0], ["Ni", "2g", 0, 0.5, 0.6264], ["Ga", "1c", 0.5, 0.5, 0.5], ["Sn", "1d", 0, 0, 0.5], ["Sn", "2g", 0, 0.5, 0.8676]], "relaxed_in": "r²SCAN", "starting_structure": "a guess, made by putting other elements into a known structure and scaling its cell"}, "values": {"mean_charges_e": {"Y": 1.73, "Ni": -0.67, "Ga": -0.09, "Sn": -0.24}, "charges_of_unlike_sites_e": {"Ni1": -0.49, "Ni2": -0.49, "Ni3": -0.84, "Sn1": -0.1, "Sn2": -0.3}, "mean_basin_volumes_Å3": {"Y": 16.3, "Ni": 16.5, "Ga": 17.1, "Sn": 22.4}}, "ground_state": {"method": "r²SCAN", "program": "our DFT code", "energy_above_hull_meV_per_atom": 24, "magnetic_order": "none"}, "run_times": {"this_property": ["Our DFT code, r²SCAN single point with Bader charges (10 atoms, 486 k-points): 89 s on 4 vCPUs (Intel Xeon)."]}}